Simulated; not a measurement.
{"series": "Adsorption of SiH2(NEt2)2 on rutile TiO₂(110)", "what_changes": "how the surface is ended", "about": "These values are gathered from the members' own records, and the series may have further members that aren't given here. A pair of members is compared in the methods that have both. The methods disagree on it if two put it in opposite orders, each by more than any stated margin, and it's otherwise too close to tell if one is within that margin. Signs are counted likewise. A percentage is null where the mean size is within the margin. Agreement between methods doesn't show that they're right.", "quantities": [{"quantity": "adsorption energy, in eV", "methods_and_checks": ["Plane-wave PAW DFT, with one adsorbate in a periodic slab's cell. A learned potential proposed the poses, r²SCAN+rVV10 relaxed the best, and the other functionals took its lowest structure, which they relaxed again on metals and left as it was elsewhere, so another form may be lower in them. Each value is for the lowest structure found in which the adsorbate stays whole, counted from the clean slab and the free adsorbate, and is negative for binding. A member that reacted in every start, or in effect in its lowest structure, is missing. Reactions weren't searched for and no barrier was calculated, so a member with no remark on a lower product may be only metastable too. Members can also differ in their cell, as each one's coverage shows, and unlike surfaces in their slab's thickness and in how fully they're ended."], "members": [{"member": "bare rutile TiO₂(110)", "note": "0.7 per nm²; H bonded to the surface's Ti at 2.01 Å; the search also met a lower product of a reaction, at -2.88 eV in r²SCAN+rVV10; that product may have a partly filled band, so its energy may depend more than usual on the coverage; its class is unchecked against measurements; its own record has a doubt", "r²SCAN+rVV10": -1.37, "rev-vdW-DF2": -1.13, "RPBE-D3": -1.35, "HSE06-D3": -1.62, "ωB97M-V": -1.43}, {"member": "chlorinated rutile TiO₂(110), with 2.6 terminal Cl and 2.6 bridging Cl per nm²", "note": "0.4 per nm²; H partly bonded to the surface's Ti at 2.23 Å; the search also met a lower product of a reaction, at -3.03 eV in r²SCAN+rVV10; its class is unchecked against measurements; its own record has a doubt", "r²SCAN+rVV10": -1.23, "rev-vdW-DF2": -1.07, "RPBE-D3": -1.17, "HSE06-D3": -1.4}, {"member": "fluorinated rutile TiO₂(110), with 5.2 terminal F and 5.2 bridging F per nm²", "note": "0.7 per nm²; no bond to the surface; counted from a metastable form of the clean slab; the search also met a lower product of a reaction, at -3.65 eV in r²SCAN+rVV10; that product may have a partly filled band, so its energy may depend more than usual on the coverage; its class is unchecked against measurements; its own record has a doubt", "r²SCAN+rVV10": -1.33, "rev-vdW-DF2": -1.26, "RPBE-D3": -1.37, "HSE06-D3": -1.02}], "agreement": {"margin": 0.05, "all methods": {"on_each_member's_sign": {"agree": 3, "disagree": 0}, "on_each_pair's_order": {"agree": 1, "disagree": 2}}, "rev-vdW-DF2 against r²SCAN+rVV10": {"on_each_member's_sign": {"agree": 3, "disagree": 0}, "on_each_pair's_order": {"agree": 2, "disagree": 0, "too_close_to_tell": 1}, "mean_difference": 0.157, "mean_absolute_difference_as_percent_of_the_mean_size": 12.0, "mean_absolute_difference_in_changes_between_members_as_percent_of_their_mean_size": 121.4}, "RPBE-D3 against r²SCAN+rVV10": {"on_each_member's_sign": {"agree": 3, "disagree": 0}, "on_each_pair's_order": {"agree": 2, "disagree": 0, "too_close_to_tell": 1}, "mean_difference": 0.0133, "mean_absolute_difference_as_percent_of_the_mean_size": 3.1, "mean_absolute_difference_in_changes_between_members_as_percent_of_their_mean_size": 71.4}, "HSE06-D3 against r²SCAN+rVV10": {"on_each_member's_sign": {"agree": 3, "disagree": 0}, "on_each_pair's_order": {"agree": 1, "disagree": 1, "too_close_to_tell": 1}, "mean_difference": -0.0367, "mean_absolute_difference_as_percent_of_the_mean_size": 18.6, "mean_absolute_difference_in_changes_between_members_as_percent_of_their_mean_size": 400.0}}}]}